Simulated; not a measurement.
{"material": "P6₃mc InN(11-20) on Pnma Mg₂SiO₄(101)", "family": "junctions of semiconductors and insulators", "design": {"substrate": "Mg2SiO4", "film": "InN", "fit": 1}, "method": "One abrupt interface between two stoichiometric slabs in vacuum, at 0 K, with the film strained to the substrate. Indices are on the axes of each space group's standard setting. Each crystal was relaxed beforehand in r²SCAN+rVV10 in VASP. The learned potential PET-MAD ranked its faces and endings, and with D3 chose the arrangement, and but for magnetic metals and some other magnets set the film's thinning and inner displacements and each slab's far face, which DFT holds as they are. r²SCAN+rVV10 in our DFT code (PAW, 480 eV, dipole correction) relaxed up to 6 Å on each side of the interface, and the same atoms of each slab alone, for up to three pairs of endings. The values are those of the pair with the highest work of separation less the cost of its two cuts, which is the potential's less what the bare slabs gain in DFT. Band edges are those of the unstrained bulk crystals in HSE06, plus any spin–orbit shift from r²SCAN in VASP, lined up by the atoms' potentials in each slab's middle, and followed to the interface along any field there.", "check_against_measurements": {"summary": "The valence offsets were compared with published measurements on 103 pairs, whatever face was measured, and the conduction offsets on 40, many of them derived from measured gaps. They were 0.91 and 0.93 eV off (root mean square). Half of the valence offsets were within 0.38 eV, but 19 missed by over 1 eV, and the worst by 3.9 eV. Sorted afterwards, those with a face that is said to be made neutral by a partly filled plane, or with a warning of a field, did no better than predicting no change, and those with a gap of over 6 eV were about 1.2 eV off. The work and the dipole are unchecked. About a fifth of the library was added after this comparison: most of its magnets, ordered alloys and semimetals, every crystal of over 24 atoms, and those with Pr, Nd or a noble gas.", "properties": {"valence offset": {"bar": "missed, with a mean error in a change of 0.92 eV, against a bar of 0.35 and 1.76 for predicting no change", "least_change_taken_as_resolved": "0.95 eV"}, "conduction offset": {"bar": "missed, with a mean error in a change of 0.70 eV, against a bar of 0.35 and 1.42 for predicting no change", "least_change_taken_as_resolved": "0.95 eV"}}}, "warnings": ["Only those faces of Mg₂SiO₄ that have small cells were tried, so it may have one of lower energy.", "Nothing tests how far the two crystals would react in time, or whether this interface could be grown. Other faces, endings or oxygen contents can give very different values."], "caution": "Some of these results are doubtful; see the notes after them.", "substrate": {"formula": "Mg2SiO4", "space_group": "Pnma", "lattice_lengths_A": [10.116, 5.941, 4.739], "face": "(101)", "cells_in_the_ending": 1, "outer_planes_before_relaxing": "Mg₂, O₃ at 0.5 Å, Mg₂O at 1.1 Å, SiO₂ at 1.4 Å (the cut goes through a plane of Mg₄, and leaves it partly filled, with Mg₂)", "on_the_relaxed_bare_face": "each element's outermost atom lies at a depth of 0.0 Å for Mg, 0.1 Å for O and 0.9 Å for Si", "hse06_gap_eV": 6.78, "r2scan_rvv10_gap_without_spin_orbit_coupling_eV": 5.67, "spin_orbit_coupling_included": false, "bare_ionisation_energy_eV": 6.37, "bare_electron_affinity_eV": -0.41}, "film": {"formula": "InN", "space_group": "P6_3mc", "lattice_lengths_A": [3.54, 3.54, 5.723], "face": "(11-20)", "cells_in_the_ending": 1, "outer_planes_before_relaxing": "In₂N₂, In₂N₂ at 1.8 Å", "on_the_relaxed_bare_face": "each element's outermost atom lies at a depth of 0.0 Å for N and 0.2 Å for In", "note": "The lattice lengths are the unstrained crystal's, and the bare levels the strained film's.", "hse06_gap_eV": 0.68, "r2scan_rvv10_gap_without_spin_orbit_coupling_eV": 0.04, "spin_orbit_coupling_included": true, "bare_ionisation_energy_eV": 5.87, "bare_electron_affinity_eV": 5.19}, "fit": "2 cells of InN(11-20) on 1 of Mg₂SiO₄(101), with [1-100] along [010], in 66.4 Å² and 244 atoms; the film is strained by −2.4% and −3.1% in the plane and +2.9% along its normal", "values": {"valence_offset_eV": 2.02, "conduction_offset_eV": -4.07, "work_of_separation_J_per_m2": 1.71, "shortest_distance_across_A": 1.98, "interface_dipole_eV": 1.53, "alignment": "straddling (type I), with the lower conduction edge in InN and the higher valence edge in InN"}, "standard_errors": {}, "definitions": {"valence_offset_eV": "The film's valence edge less the substrate's.", "conduction_offset_eV": "The film's conduction edge less the substrate's.", "work_of_separation_J_per_m2": "The energy to part the interface into two relaxed slabs, with the film still strained.", "shortest_distance_across_A": "The shortest distance between an atom of the substrate and one of the film.", "interface_dipole_eV": "How far joining raises the film's levels against the substrate's, from where a common vacuum level puts them."}, "search": ["the learned potential PET-MAD, with D3's dispersion, relaxed 32 placings, and has a work of separation of 1.65 J/m² for this one", "Mg₂SiO₄ ends, before relaxing and in one cell of its face, in Mg₂, O₃ at 0.5 Å, Mg₂O at 1.1 Å, SiO₂ at 1.4 Å (the cut goes through a plane of Mg₄, and leaves it partly filled, with Mg₂)", "InN ends, before relaxing and in one cell of its face, in In₂N₂, In₂N₂ at 1.8 Å"], "other_endings": [], "bonding": "shortest distance across 1.98 Å (N–Mg, the film's atom first); contacts within 1.17 times their covalent radii and 0.7 Å of both atoms' shortest: N–Mg 6.0 per nm² at 1.98–2.39 Å, In–O 6.0 per nm² at 2.21–2.30 Å", "structure": {"cell_A": [[5.941, 0.0, 0.0], [0.0, 11.171, 0.0], [0.0, 0.0, 57.6]], "symbols": "Mg Mg O O O O Mg Mg O O Si O O Si Si O O Si O O Mg Mg O O O O Mg Mg Mg Mg O O O O Mg Mg O O Si O O Si Si O O Si O O Mg Mg O O O O Mg Mg Mg Mg O O O O Mg Mg O O Si O O Si Si O O Si O O Mg Mg O O O O Mg Mg Mg Mg O O O O Mg Mg O O Si O O Si Si O O Si O O Mg Mg O O O O Mg Mg Mg Mg O O O O Mg Mg O O Si O O Si Si O O Si O O Mg Mg O O O O Mg Mg In In N N In In N N In In N N In In N N In In N N In In N N In In N N In In N N In In N N In In N N In In N N In In N N In In N N In In N N In In N N In In N N In In N N In In N N In In N N In In N N In In N N In In N N In In N N In In N N In In N N In In N N", "substrate_atoms": 140, "positions_from_the_learned_potential_A": [[3.25, 6.97, 6.73], [2.53, 1.66, 6.75], [0.02, 3.23, 6.88], [3.18, 3.46, 6.81], [4.55, 8.26, 6.93], [1.62, 7.9, 7.33], [1.47, 4.22, 7.72], [1.49, 9.77, 7.93], [1.43, 0.59, 7.85], [4.22, 1.32, 7.7], [4.57, 2.93, 7.62], [0.21, 5.77, 8.31], [2.75, 5.82, 8.22], [4.5, 8.8, 8.42], [1.42, 6.79, 8.54], [5.77, 9.73, 8.87], [3.22, 9.75, 8.82], [1.44, 1.35, 9.28], [1.53, 3.0, 9.25], [4.5, 3.53, 9.19], [4.48, 5.64, 9.43], [4.41, 0.2, 9.42], [4.45, 7.68, 9.65], [1.48, 7.47, 10.02], [0.12, 1.09, 10.21], [2.73, 1.02, 10.24], [2.99, 8.73, 10.67], [3.01, 3.1, 10.63], [5.94, 3.15, 10.64], [5.92, 8.72, 10.7], [5.76, 5.19, 11.16], [3.17, 5.18, 11.14], [4.45, 10.01, 11.29], [1.48, 9.77, 11.64], [1.49, 6.16, 11.79], [1.49, 0.61, 11.89], [1.49, 2.76, 12.06], [4.46, 3.19, 12.09], [4.46, 4.85, 12.1], [0.19, 7.77, 12.55], [2.78, 7.77, 12.55], [4.46, 10.73, 12.73], [1.49, 8.71, 12.9], [5.75, 0.5, 13.07], [3.16, 0.5, 13.07], [1.49, 3.42, 13.53], [1.49, 5.08, 13.54], [4.46, 5.51, 13.57], [4.46, 7.65, 13.74], [4.46, 2.1, 13.81], [4.46, 9.67, 14.0], [1.49, 9.42, 14.36], [0.19, 3.09, 14.48], [2.78, 3.09, 14.48], [2.97, 10.72, 14.96], [2.97, 5.14, 14.96], [0.0, 5.14, 14.96], [0.0, 10.72, 14.96], [5.75, 7.19, 15.44], [3.16, 7.19, 15.44], [4.46, 0.86, 15.56], [1.49, 0.61, 15.92], [1.49, 8.18, 16.11], [1.49, 2.62, 16.18], [1.49, 4.77, 16.35], [4.46, 5.2, 16.39], [4.46, 6.86, 16.39], [0.19, 9.78, 16.85], [2.78, 9.78, 16.85], [4.46, 1.57, 17.02], [1.49, 10.72, 17.2], [5.75, 2.51, 17.37], [3.16, 2.51, 17.37], [1.49, 5.43, 17.82], [1.49, 7.09, 17.83], [4.46, 7.52, 17.86], [4.46, 9.66, 18.03], [4.46, 4.11, 18.1], [4.46, 0.51, 18.29], [1.49, 0.26, 18.65], [0.19, 5.1, 18.77], [2.78, 5.1, 18.77], [2.97, 1.56, 19.25], [2.97, 7.15, 19.25], [0.0, 7.15, 19.25], [0.0, 1.56, 19.25], [5.75, 9.2, 19.73], [3.16, 9.2, 19.73], [4.46, 2.87, 19.86], [1.49, 2.62, 20.21], [1.49, 10.19, 20.4], [1.49, 4.63, 20.48], [1.49, 6.78, 20.64], [4.46, 7.21, 20.68], [4.46, 8.87, 20.68], [0.19, 0.62, 21.14], [2.78, 0.62, 21.14], [4.46, 3.58, 21.31], [1.49, 1.56, 21.49], [5.75, 4.52, 21.66], [3.16, 4.52, 21.66], [1.49, 7.44, 22.12], [1.49, 9.1, 22.12], [4.46, 9.51, 22.15], [4.45, 0.49, 22.35], [4.46, 6.13, 22.41], [4.44, 2.53, 22.58], [1.49, 2.29, 22.92], [0.2, 7.08, 23.06], [2.79, 7.08, 23.04], [2.97, 3.58, 23.59], [3.04, 9.12, 23.58], [0.03, 9.19, 23.54], [5.91, 3.58, 23.57], [5.69, 0.07, 23.92], [3.17, 11.15, 24.05], [4.43, 4.9, 24.23], [1.46, 4.56, 24.71], [1.46, 0.93, 24.53], [1.51, 6.65, 24.8], [1.52, 8.72, 24.87], [4.6, 9.24, 24.98], [4.5, 10.9, 25.01], [0.07, 2.51, 25.31], [2.76, 2.49, 25.39], [4.4, 5.65, 25.69], [1.41, 3.29, 25.78], [5.78, 6.5, 26.05], [3.19, 6.66, 25.95], [1.59, 9.5, 26.28], [1.21, 11.05, 26.13], [4.53, 0.46, 26.48], [4.33, 2.47, 26.66], [4.47, 8.19, 26.78], [4.48, 4.56, 26.94], [1.28, 3.54, 27.36], [0.45, 8.94, 27.39], [3.01, 9.46, 26.98], [0.06, 11.0, 27.63], [0.39, 5.25, 27.51], [3.4, 10.39, 50.61], [1.75, 2.01, 50.61], [3.67, 2.78, 50.87], [1.48, 11.15, 50.87], [0.59, 10.53, 49.02], [4.56, 2.15, 49.02], [0.64, 2.8, 48.98], [4.51, 0.01, 48.98], [3.58, 10.52, 47.15], [1.58, 2.14, 47.15], [3.61, 2.79, 47.18], [1.54, 11.17, 47.18], [0.62, 10.53, 45.35], [4.53, 2.15, 45.35], [0.63, 2.8, 45.35], [4.52, 0.0, 45.35], [3.59, 10.53, 43.53], [1.56, 2.15, 43.53], [3.6, 2.8, 43.53], [1.55, 0.0, 43.53], [0.62, 10.53, 41.71], [4.53, 2.15, 41.71], [0.63, 2.8, 41.71], [4.52, 0.0, 41.71], [3.59, 10.53, 39.89], [1.56, 2.15, 39.89], [3.6, 2.8, 39.89], [1.55, 0.0, 39.89], [0.62, 10.53, 38.07], [4.53, 2.15, 38.07], [0.63, 2.8, 38.07], [4.52, 0.0, 38.07], [3.59, 10.53, 36.25], [1.56, 2.15, 36.25], [3.6, 2.8, 36.25], [1.55, 0.0, 36.25], [0.62, 10.53, 34.43], [4.53, 2.15, 34.43], [0.63, 2.8, 34.43], [4.52, 0.0, 34.43], [3.57, 10.54, 32.6], [1.59, 2.17, 32.62], [3.64, 2.77, 32.57], [1.54, 0.03, 32.63], [0.51, 10.55, 30.89], [4.59, 2.16, 30.72], [0.68, 2.85, 30.79], [4.42, 0.0, 30.7], [3.28, 10.32, 29.03], [1.77, 2.17, 29.1], [3.77, 2.72, 28.83], [1.38, 0.12, 29.1], [3.4, 4.8, 50.61], [1.75, 7.59, 50.61], [3.67, 8.36, 50.87], [1.48, 5.57, 50.87], [0.59, 4.94, 49.02], [4.56, 7.74, 49.02], [0.64, 8.38, 48.98], [4.51, 5.59, 48.98], [3.58, 4.94, 47.15], [1.58, 7.73, 47.15], [3.61, 8.37, 47.18], [1.54, 5.58, 47.18], [0.62, 4.94, 45.35], [4.53, 7.74, 45.35], [0.63, 8.38, 45.35], [4.52, 5.59, 45.35], [3.59, 4.94, 43.53], [1.56, 7.74, 43.53], [3.6, 8.38, 43.53], [1.55, 5.59, 43.53], [0.62, 4.94, 41.71], [4.53, 7.74, 41.71], [0.63, 8.38, 41.71], [4.52, 5.59, 41.71], [3.59, 4.94, 39.89], [1.56, 7.74, 39.89], [3.6, 8.38, 39.89], [1.55, 5.59, 39.89], [0.62, 4.94, 38.07], [4.53, 7.74, 38.07], [0.63, 8.38, 38.07], [4.52, 5.59, 38.07], [3.59, 4.94, 36.25], [1.56, 7.74, 36.25], [3.6, 8.38, 36.25], [1.55, 5.59, 36.25], [0.62, 4.94, 34.43], [4.53, 7.74, 34.43], [0.63, 8.38, 34.43], [4.52, 5.59, 34.43], [3.6, 4.92, 32.61], [1.6, 7.74, 32.64], [3.62, 8.4, 32.62], [1.57, 5.6, 32.63], [0.61, 4.98, 30.84], [4.57, 7.68, 30.84], [0.64, 8.42, 30.84], [4.5, 5.52, 30.74], [3.43, 4.84, 28.97], [1.65, 7.82, 29.06], [3.74, 8.23, 29.01], [1.51, 5.74, 29.05]], "relaxed_positions_A": [[3.25, 6.97, 6.73], [2.53, 1.66, 6.75], [0.02, 3.23, 6.88], [3.18, 3.46, 6.81], [4.55, 8.26, 6.93], [1.62, 7.9, 7.33], [1.47, 4.22, 7.72], [1.49, 9.77, 7.93], [1.43, 0.59, 7.85], [4.22, 1.32, 7.7], [4.57, 2.93, 7.62], [0.21, 5.77, 8.31], [2.75, 5.82, 8.22], [4.5, 8.8, 8.42], [1.42, 6.79, 8.54], [5.77, 9.73, 8.87], [3.22, 9.75, 8.82], [1.44, 1.35, 9.28], [1.53, 3.0, 9.25], [4.5, 3.53, 9.19], [4.48, 5.64, 9.43], [4.41, 0.2, 9.42], [4.45, 7.68, 9.65], [1.48, 7.47, 10.02], [0.12, 1.09, 10.21], [2.73, 1.02, 10.24], [2.99, 8.73, 10.67], [3.01, 3.1, 10.63], [5.94, 3.15, 10.64], [5.92, 8.72, 10.7], [5.76, 5.19, 11.16], [3.17, 5.18, 11.14], [4.45, 10.01, 11.29], [1.48, 9.77, 11.64], [1.49, 6.16, 11.79], [1.49, 0.61, 11.89], [1.49, 2.76, 12.06], [4.46, 3.19, 12.09], [4.46, 4.85, 12.1], [0.19, 7.77, 12.55], [2.78, 7.77, 12.55], [4.46, 10.73, 12.73], [1.49, 8.71, 12.9], [5.75, 0.5, 13.07], [3.16, 0.5, 13.07], [1.49, 3.42, 13.53], [1.49, 5.08, 13.54], [4.46, 5.51, 13.57], [4.46, 7.65, 13.74], [4.46, 2.1, 13.81], [4.46, 9.67, 14.0], [1.49, 9.42, 14.36], [0.19, 3.09, 14.48], [2.78, 3.09, 14.48], [2.97, 10.72, 14.96], [2.97, 5.14, 14.96], [0.0, 5.14, 14.96], [0.0, 10.72, 14.96], [5.75, 7.19, 15.44], [3.16, 7.19, 15.44], [4.46, 0.86, 15.56], [1.49, 0.61, 15.92], [1.49, 8.18, 16.11], [1.49, 2.62, 16.18], [1.49, 4.77, 16.35], [4.46, 5.2, 16.39], [4.46, 6.86, 16.39], [0.19, 9.78, 16.85], [2.78, 9.78, 16.85], [4.46, 1.57, 17.02], [1.49, 10.72, 17.2], [5.75, 2.51, 17.37], [3.16, 2.51, 17.37], [1.49, 5.43, 17.82], [1.49, 7.09, 17.83], [4.46, 7.52, 17.86], [4.46, 9.66, 18.03], [4.46, 4.11, 18.1], [4.46, 0.51, 18.29], [1.49, 0.26, 18.65], [0.19, 5.1, 18.77], [2.78, 5.1, 18.77], [2.97, 1.56, 19.25], [2.97, 7.15, 19.25], [0.0, 7.15, 19.25], [0.0, 1.56, 19.25], [5.75, 9.2, 19.73], [3.16, 9.2, 19.73], [4.46, 2.87, 19.86], [1.49, 2.62, 20.21], [1.49, 10.19, 20.4], [1.49, 4.63, 20.48], [1.49, 6.78, 20.64], [4.46, 7.21, 20.68], [4.46, 8.87, 20.68], [0.19, 0.62, 21.14], [2.78, 0.62, 21.14], [4.46, 3.58, 21.31], [1.49, 1.56, 21.49], [5.75, 4.52, 21.66], [3.16, 4.52, 21.66], [1.49, 7.44, 22.12], [1.49, 9.1, 22.12], [4.46, 9.51, 22.15], [4.45, 0.5, 22.34], [4.46, 6.13, 22.4], [4.44, 2.53, 22.59], [1.49, 2.29, 22.93], [0.2, 7.08, 23.07], [2.78, 7.08, 23.05], [2.97, 3.58, 23.58], [3.03, 9.12, 23.57], [0.03, 9.19, 23.53], [5.9, 3.58, 23.57], [5.69, 0.07, 23.94], [3.16, 11.15, 24.07], [4.42, 4.9, 24.25], [1.45, 4.57, 24.73], [1.45, 0.93, 24.54], [1.5, 6.65, 24.78], [1.52, 8.73, 24.88], [4.6, 9.23, 24.99], [4.49, 10.89, 25.02], [0.07, 2.51, 25.33], [2.76, 2.49, 25.4], [4.38, 5.65, 25.7], [1.41, 3.29, 25.79], [5.76, 6.52, 26.05], [3.15, 6.64, 25.98], [1.59, 9.51, 26.29], [1.22, 11.06, 26.15], [4.53, 0.44, 26.51], [4.34, 2.47, 26.66], [4.48, 8.18, 26.76], [4.49, 4.57, 26.96], [1.28, 3.54, 27.38], [0.46, 8.93, 27.41], [3.01, 9.45, 26.99], [0.07, 11.0, 27.65], [0.41, 5.27, 27.49], [3.41, 10.38, 50.63], [1.76, 2.01, 50.63], [3.68, 2.77, 50.88], [1.49, 11.15, 50.88], [0.6, 10.53, 49.04], [4.57, 2.15, 49.04], [0.65, 2.8, 49.0], [4.52, 0.01, 49.0], [3.59, 10.52, 47.16], [1.58, 2.14, 47.17], [3.62, 2.79, 47.2], [1.55, 11.17, 47.2], [0.63, 10.53, 45.37], [4.54, 2.15, 45.37], [0.64, 2.8, 45.37], [4.53, 0.0, 45.37], [3.6, 10.53, 43.55], [1.57, 2.15, 43.55], [3.61, 2.8, 43.55], [1.56, 0.0, 43.55], [0.63, 10.53, 41.73], [4.54, 2.15, 41.73], [0.64, 2.8, 41.73], [4.53, 0.0, 41.73], [3.6, 10.53, 39.91], [1.57, 2.15, 39.91], [3.61, 2.8, 39.91], [1.56, 0.0, 39.91], [0.63, 10.53, 38.08], [4.54, 2.15, 38.08], [0.64, 2.8, 38.08], [4.53, 0.0, 38.08], [3.6, 10.53, 36.26], [1.57, 2.15, 36.26], [3.61, 2.8, 36.26], [1.56, 0.0, 36.26], [0.63, 10.53, 34.44], [4.54, 2.15, 34.44], [0.64, 2.8, 34.44], [4.53, 0.0, 34.44], [3.58, 10.55, 32.6], [1.6, 2.17, 32.63], [3.66, 2.77, 32.59], [1.54, 0.03, 32.65], [0.52, 10.55, 30.9], [4.6, 2.16, 30.72], [0.69, 2.86, 30.81], [4.42, 0.0, 30.69], [3.29, 10.36, 28.99], [1.77, 2.18, 29.1], [3.79, 2.72, 28.84], [1.39, 0.13, 29.12], [3.41, 4.8, 50.63], [1.76, 7.59, 50.63], [3.68, 8.36, 50.88], [1.49, 5.57, 50.88], [0.6, 4.94, 49.04], [4.57, 7.73, 49.04], [0.65, 8.38, 49.0], [4.52, 5.59, 49.0], [3.59, 4.93, 47.16], [1.58, 7.73, 47.17], [3.62, 8.37, 47.2], [1.55, 5.58, 47.2], [0.63, 4.94, 45.37], [4.54, 7.74, 45.37], [0.64, 8.38, 45.37], [4.53, 5.59, 45.37], [3.6, 4.94, 43.55], [1.57, 7.74, 43.55], [3.61, 8.38, 43.55], [1.56, 5.59, 43.55], [0.63, 4.94, 41.73], [4.54, 7.74, 41.73], [0.64, 8.38, 41.73], [4.53, 5.59, 41.73], [3.6, 4.94, 39.91], [1.57, 7.74, 39.91], [3.61, 8.38, 39.91], [1.56, 5.59, 39.91], [0.63, 4.94, 38.08], [4.54, 7.74, 38.08], [0.64, 8.38, 38.08], [4.53, 5.59, 38.08], [3.6, 4.94, 36.26], [1.57, 7.74, 36.26], [3.61, 8.38, 36.26], [1.56, 5.59, 36.26], [0.63, 4.94, 34.44], [4.54, 7.74, 34.44], [0.64, 8.38, 34.44], [4.53, 5.59, 34.44], [3.61, 4.92, 32.61], [1.61, 7.75, 32.64], [3.64, 8.4, 32.64], [1.58, 5.6, 32.65], [0.62, 5.0, 30.84], [4.58, 7.69, 30.84], [0.66, 8.42, 30.85], [4.5, 5.53, 30.74], [3.45, 4.85, 28.95], [1.65, 7.83, 29.04], [3.74, 8.26, 29.04], [1.52, 5.75, 29.06]], "largest_force_eV_per_A": 0.052}, "notes_on_the_results": {"warnings": ["Mg₂SiO₄'s bare levels, and so the dipole, are those of its partly filled plane, and may be far from a real surface's. So may the line-up, where the crystals hardly bond.", "r²SCAN all but closes InN's gap, so its edges are less sure."]}, "run_times": ["structure search with the learned potential PET-MAD and D3 (244 atoms): 706 s on 16 vCPUs (AMD EPYC).", "r²SCAN+rVV10 potentials and edges of a bulk crystal in our DFT code, 2 runs (4 to 28 atoms): 4 to 7 s each on 16 vCPUs (AMD EPYC, Intel Xeon).", "HSE06 band edges of a bulk crystal in our DFT code, 2 runs (4 to 28 atoms): 6 to 14 s each on 16 vCPUs (AMD EPYC, Intel Xeon).", "r²SCAN+rVV10 relaxation of a slab in our DFT code, 3 runs (104 to 244 atoms): 120 to 816 s each on 16 vCPUs (AMD EPYC, Intel Xeon).", "r²SCAN+rVV10 single point of a slab in our DFT code, 3 runs (104 to 244 atoms): 75 to 400 s each on 16 vCPUs (Intel Xeon)."]}